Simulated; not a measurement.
{"formula": "Cs2Ac2IrO7", "space_group": "R-3c", "property": "magnetic ground state among collinear orders", "method": {"name": "r²SCAN", "program": "dft", "known_error": "On insulators without a U in our tests, it told rightly whether a magnet has a net moment or is an antiferromagnet in 124 of 135, missed measured ordered moments by 0.4 μB on average, and gave an order to 9 of 22 that really have none."}, "notes": ["The moments are spins alone, and a site's is that within a sphere whose radius is about 0.4 of its atom's shortest bond. That holds only a third to three quarters of a 4d or 5d ion's spin.", "A label such as O2 counts that element's sites, in the structure's order.", "The values with spin–orbit coupling rest on a further run, with no atom moved and the spins started along c. All the others leave it out.", "With spin–orbit coupling a gap in r²SCAN is usually too narrow, so it needn't be nearer the real one than the gap without.", "The magnetic orders were compared without spin–orbit coupling, which is strong on Ir, and can change which is lowest."], "caution": "Some of these results are doubtful; see the notes after them.", "structure": {"cell": {"a": 5.925, "c": 41.712}, "sites": [["Cs", "12c", 0, 0, 0.0872], ["Ac", "12c", 0, 0, 0.1918], ["Ir", "6b", 0, 0, 0], ["O", "6a", 0, 0, 0.25], ["O", "36f", 0.0239, 0.4432, 0.1916]], "relaxed_in": "r²SCAN", "starting_structure": "a guess, made by putting other elements into another crystal's structure, and relaxing or resizing it with learned potentials"}, "values": {"magnetic_order": "antiferromagnetic", "kind_of_order_is_decided_in_this_method": true, "net_moment_μB_per_formula_unit": 0.0, "site_moments_μB": {"Ir": [1.16, -1.16], "O2": [0.17, -0.17]}, "with_spin_orbit": {"sizes_of_spin_moments_μB": {"Ir": 1.11, "O": {"from": 0.01, "to": 0.16}}}, "without_it_on_the_same_k_points": {"sizes_of_spin_moments_μB": {"Ir": 1.16, "O": {"from": 0.01, "to": 0.17}}}, "list_of_orders": [{"order": "the ground state's order (spins opposed in 2/3 of the Ir–Ir pairs at 5.92 Å and 2/3 at 7.75 Å)", "energy_meV_per_magnetic_atom": -19.8}, {"order": "spins opposed in 2/3 of the Ir–Ir pairs at 5.92 Å and half at 7.75 Å", "energy_meV_per_magnetic_atom": -19.8}, {"order": "spins opposed in 2/3 of the Ir–Ir pairs at 5.92 Å and 1/3 at 7.75 Å", "energy_meV_per_magnetic_atom": -19.7}, {"order": "spins opposed in none of the Ir–Ir pairs at 5.92 Å and all at 7.75 Å", "energy_meV_per_magnetic_atom": -1.3}, {"order": "parallel spins", "energy_meV_per_magnetic_atom": 0}]}, "ground_state": {"method": "r²SCAN", "program": "dft", "energy_above_hull_meV_per_atom": 0}, "notes_on_the_results": {"notes": ["By their coarse meshes of k-points, the list's energies can be several meV off.", "Spins are opposed in 2/3 of the Ir–Ir pairs at 5.92 Å and in 2/3 at 7.75 Å. The spins form alternating (110) layers, 3.0 Å apart.", "This is the lowest state found from seven collinear starts. The list's distances and energies, per Ir, are from rougher runs with fewer k-points, on the structure relaxed from parallel spins. With the full k-points, and relaxed only where that promised a gain, this state lies 19.8 meV per Ir below parallel spins. Relaxing this order promised next to no gain, so its structure is the one to which the parallel start relaxed. The list leaves out further states, from −0.7 up.", "The ground state's band edges weren't searched for again with spin–orbit coupling, so its gap with that may be too wide.", "Without a U, the gap in r²SCAN of a compound with moments on an open d shell can be several times too narrow."]}}